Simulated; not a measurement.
{"material": "amorphous Al₅₀Si₂₉La₂₁ oxide", "family": "silicate, aluminate and oxynitride glasses", "design": {"Al": 50, "Mg": 0, "Sr": 0, "La": 21, "Y": 0, "Sc": 0, "Ta": 0, "Ti": 0, "nitrogen": 0}, "nominal_atomic_percent": {"Al": 18.9, "Si": 10.96, "La": 7.94, "O": 62.19}, "method": "One small cell of this glass, which a learned potential quenched from the melt. r²SCAN in the DFT code relaxed the atoms without spin, in a cell whose volume the potential had set, and HSE06 was run on the result. A gap lies between a cell's highest filled and lowest empty levels at Γ, so tail and defect states count. The formation energy is from the elements' crystals and O₂ and N₂ molecules, with no correction. The quench is many orders of magnitude faster than any real melt's, and the glass has no hydrogen or pores, so a deposited film may be denser or lighter. This composition may crystallise or unmix when it is really melted.", "check_against_measurements": "None of these values has been checked against measurements.", "atoms_in_the_cell": {"Al": 15, "La": 7, "O": 51, "Si": 9}, "shows_crystalline_order": false, "formation_energy_ev_per_atom": -3.22, "r2scan_gap_ev": 4.328, "hse06_gap_ev": 5.609, "relaxation": {"converged": true, "steps": 7, "energy_change_ev": -0.101, "largest_force_left_ev_per_angstrom": 0.049}, "structure_from_the_learned_potential": {"cubic_cell_side_angstrom": 10.378, "positions_angstrom": {"Al": [[8.963, 2.172, 2.167], [3.153, 0.944, 3.796], [4.05, 10.308, 6.381], [0.476, 4.255, 2.051], [2.218, 8.602, 4.635], [1.481, 8.215, 9.633], [10.278, 6.971, 1.427], [2.741, 5.915, 0.653], [9.185, 2.356, 9.93], [4.01, 4.632, 8.255], [3.271, 3.924, 3.515], [3.429, 7.558, 7.533], [0.352, 10.182, 2.699], [7.011, 7.85, 4.128], [3.4, 2.374, 1.085]], "La": [[8.064, 9.28, 0.907], [9.234, 3.509, 5.489], [6.913, 0.788, 4.443], [9.869, 6.415, 7.98], [4.484, 8.916, 1.29], [5.653, 4.692, 5.707], [0.412, 0.132, 7.098]], "O": [[5.022, 2.961, 0.915], [0.178, 5.919, 3.064], [7.17, 9.076, 8.292], [9.791, 3.321, 0.891], [1.757, 7.381, 8.102], [2.609, 1.857, 10.026], [2.647, 7.695, 0.421], [6.668, 4.888, 1.633], [3.366, 5.41, 4.439], [4.452, 8.514, 8.61], [9.256, 0.668, 3.168], [1.581, 9.906, 9.23], [1.72, 10.23, 3.972], [2.299, 3.555, 2.093], [3.91, 5.976, 1.998], [0.125, 1.513, 9.123], [0.782, 2.556, 6.423], [5.3, 0.293, 7.499], [3.632, 0.963, 2.152], [0.905, 0.613, 1.23], [7.031, 2.887, 5.394], [3.342, 3.566, 6.986], [2.773, 2.56, 4.604], [0.692, 7.883, 4.85], [2.667, 0.969, 6.673], [10.241, 5.612, 5.739], [4.221, 6.061, 7.206], [3.15, 8.75, 6.171], [4.506, 0.37, 4.749], [8.481, 0.362, 6.428], [5.642, 6.684, 4.066], [8.535, 6.702, 1.343], [6.753, 9.108, 2.899], [10.283, 8.6, 2.153], [7.546, 5.583, 9.586], [7.818, 5.12, 7.068], [7.211, 2.497, 2.562], [8.237, 3.172, 8.747], [6.207, 7.42, 0.658], [3.296, 4.96, 9.743], [5.822, 10.088, 10.213], [8.506, 7.002, 4.328], [9.342, 8.447, 7.135], [5.706, 4.077, 8.215], [10.232, 7.715, 10.032], [9.936, 3.286, 3.304], [8.473, 1.167, 0.617], [1.005, 5.598, 0.888], [6.951, 8.792, 5.648], [3.402, 8.005, 3.51], [5.016, 3.633, 3.403]], "Si": [[5.995, 3.481, 2.066], [7.948, 9.247, 6.854], [1.33, 0.911, 10.091], [5.65, 9.617, 8.676], [10.082, 6.649, 4.468], [4.099, 6.534, 3.498], [2.385, 2.528, 6.251], [7.168, 6.131, 0.73], [7.261, 4.423, 8.452]]}}, "structure_relaxed_by_dft": {"cubic_cell_side_angstrom": 10.378, "positions_angstrom": {"Al": [[8.959, 2.166, 2.15], [3.148, 0.944, 3.777], [4.067, 10.303, 6.357], [0.464, 4.251, 2.041], [2.222, 8.596, 4.625], [1.472, 8.224, 9.663], [10.269, 6.97, 1.458], [2.731, 5.902, 0.665], [9.15, 2.34, 9.919], [4.013, 4.647, 8.265], [3.28, 3.925, 3.53], [3.413, 7.563, 7.547], [0.321, 10.176, 2.72], [7.023, 7.864, 4.092], [3.399, 2.403, 1.075]], "La": [[8.093, 9.263, 0.871], [9.258, 3.502, 5.5], [6.912, 0.808, 4.42], [9.83, 6.426, 8.016], [4.509, 8.886, 1.228], [5.684, 4.706, 5.703], [0.445, 0.09, 7.126]], "O": [[5.021, 2.988, 0.895], [0.188, 5.932, 3.088], [7.183, 9.044, 8.274], [9.777, 3.316, 0.874], [1.741, 7.411, 8.126], [2.55, 1.908, 10.044], [2.63, 7.69, 0.451], [6.668, 4.883, 1.66], [3.376, 5.419, 4.447], [4.443, 8.528, 8.619], [9.22, 0.665, 3.181], [1.626, 9.917, 9.276], [1.721, 10.22, 3.965], [2.308, 3.581, 2.103], [3.922, 5.978, 1.997], [0.089, 1.453, 9.139], [0.791, 2.508, 6.455], [5.358, 0.254, 7.433], [3.623, 0.988, 2.138], [0.877, 0.613, 1.261], [7.055, 2.928, 5.364], [3.335, 3.575, 6.989], [2.76, 2.555, 4.613], [0.692, 7.89, 4.872], [2.701, 0.967, 6.692], [10.239, 5.62, 5.764], [4.218, 6.076, 7.218], [3.145, 8.757, 6.173], [4.5, 0.362, 4.724], [8.513, 0.379, 6.455], [5.643, 6.694, 4.054], [8.529, 6.694, 1.36], [6.739, 9.115, 2.867], [10.255, 8.596, 2.182], [7.568, 5.542, 9.604], [7.814, 5.133, 7.074], [7.202, 2.482, 2.545], [8.256, 3.17, 8.699], [6.21, 7.389, 0.611], [3.271, 4.959, 9.74], [5.827, 10.103, 10.175], [8.512, 7.009, 4.333], [9.347, 8.452, 7.111], [5.71, 4.081, 8.205], [10.209, 7.757, 10.052], [9.946, 3.276, 3.3], [8.463, 1.158, 0.622], [0.978, 5.602, 0.88], [6.983, 8.835, 5.605], [3.405, 7.999, 3.504], [5.019, 3.616, 3.412]], "Si": [[5.989, 3.467, 2.068], [7.958, 9.261, 6.836], [1.308, 0.914, 10.123], [5.665, 9.608, 8.649], [10.084, 6.648, 4.492], [4.103, 6.531, 3.494], [2.393, 2.514, 6.272], [7.174, 6.104, 0.738], [7.265, 4.414, 8.446]]}}, "run_times": ["a learned potential's quench at 7 K/ps in LAMMPS, 4 melts to a run, 4 runs (402 atoms): 4,050 to 4,095 s each on 4 vCPUs (AMD EPYC).", "a learned potential's quench of 6 small cells in LAMMPS (82 atoms): 236 s on 4 vCPUs (AMD EPYC).", "r²SCAN relaxation, 6 runs (82 atoms): 30 to 54 s each on 16 vCPUs (Intel Xeon).", "r²SCAN single point, 6 runs (82 atoms): 5 to 12 s each on 16 vCPUs (AMD EPYC, Intel Xeon).", "HSE06 single point, 6 runs (82 atoms): 12 to 36 s each on 16 vCPUs (AMD EPYC, Intel Xeon)."]}